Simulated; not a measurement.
{"formula": "Ba3WO5I2", "space_group": "Cmcm", "property": "Bader charges", "method": {"name": "r²SCAN, with Bader's analysis of the density", "program": "our DFT code", "known_error": "In our tests on over 100 crystals, our DFT code's and VASP's mean charges of an element differed by 0.01 e in the median, and by about 0.3 e at most, in perchlorates, where our DFT code's match a calculation with all the electrons."}, "notes": ["Sites are numbered by element in the order of the structure's list, and are given only where an element's atoms differ by 0.05 e or more.", "A Bader charge is not an oxidation state: in a salt it's usually smaller, and in an alloy it also counts how the atoms share the space.", "Our own script averages the atoms' charges, and gives any maximum of the density on a bond between two like atoms of a non-metal or metalloid to those atoms.", "The values leave out spin–orbit coupling.", "The remaining notes are on the crystal's structure and ground state.", "In a wide-gap oxide of Ti, V, Nb, Ta, Mo or W, the gap in r²SCAN is typically 0 to 15% below the measured edge of absorption, by our tests.", "With spin–orbit coupling a gap in r²SCAN is usually too narrow, so it needn't be nearer the real one than the gap without."], "values": {"mean_charges_e": {"Ba": 1.58, "W": 2.97, "O": -1.24, "I": -0.76}, "charges_of_unlike_sites_e": {"O1": -1.0, "O2": -1.3}, "mean_basin_volumes_Å3": {"Ba": 26.6, "W": 10.3, "O": 16.5, "I": 47.9}}, "structure": {"cell": {"a": 6, "b": 15.154, "c": 11.812}, "sites": [["Ba", "4c", 0, 0.1252, 0.25], ["Ba", "8f", 0, 0.3398, 0.0335], ["W", "4c", 0, 0.7622, 0.25], ["O", "4c", 0, 0.8759, 0.25], ["O", "16h", 0.2181, 0.2699, 0.6386], ["I", "4a", 0, 0, 0], ["I", "4c", 0, 0.5087, 0.25]], "relaxed_in": "r²SCAN", "starting_structure": "a guess, made by putting other elements into another crystal's structure, and relaxing or resizing it with learned potentials"}, "ground_state": {"method": "r²SCAN", "program": "our DFT code", "energy_above_hull_meV_per_atom": 0, "magnetic_order": "none"}, "run_times": {"this_property": ["Our DFT code, r²SCAN single point with Bader charges (22 atoms, 80 k-points): 12 s on 16 vCPUs (Intel Xeon)."]}}